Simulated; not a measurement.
{"series": "Ordered monolayers: R = 1H,1H,2H,2H-perfluorohexyl; bare rutile SnO₂(110); 2.33 molecules per nm²", "what_changes": "the head", "about": "These values are gathered from the members' own records, and the series may have further members that aren't given here. A pair of members is compared in the methods that have both. The methods disagree on it if two put it in opposite orders, each by more than any stated margin, and it's otherwise too close to tell if one is within that margin. Signs are counted likewise. A percentage is null where the mean size is within the margin. Agreement between methods doesn't show that they're right.", "quantities": [{"quantity": "the energy of the equation, per molecule, in eV", "methods_and_checks": ["Plane-wave PAW DFT in VASP 6.6.1, at 0 K with no vibrations. rev-vdW-DF2 relaxed the structures, and r²SCAN+rVV10, optB88-vdW and BEEF-vdW are single points on those. These calculations missed our marks against measured monolayers, as their changes of work function are off by 69 to 87%, mostly too negative, and their energies are unchecked. A second, harder search of 55 random layers found a packing over 0.1 eV lower for 3 of them, by up to 0.3 eV (16%). It moved their changes of work function, which depend strongly on the packing, by about 0.14 eV (12%) on average, and by up to 1.6 eV."], "members": [{"member": "R–COOH → RCOO* + H*", "rev-vdW-DF2": -2.98, "r²SCAN+rVV10": -3.46, "optB88-vdW": -3.34, "BEEF-vdW": -2.73}, {"member": "R–PO(OH)₂ → RPO₃H* + H*", "note": "Protons moved as it relaxed. In each cell the molecules have given 2 to the face, where by the equation they give 1. The values are of the relaxed structure.", "rev-vdW-DF2": -4.16, "r²SCAN+rVV10": -4.81, "optB88-vdW": -4.53, "BEEF-vdW": -3.58}, {"member": "R–SH → RS* + H*", "rev-vdW-DF2": -2.33, "r²SCAN+rVV10": -2.65, "optB88-vdW": -2.62, "BEEF-vdW": -2.04}], "agreement": {"margin": 0.1, "all methods": {"on_each_member's_sign": {"agree": 3, "disagree": 0}, "on_each_pair's_order": {"agree": 3, "disagree": 0}}, "r²SCAN+rVV10 against rev-vdW-DF2": {"on_each_member's_sign": {"agree": 3, "disagree": 0}, "on_each_pair's_order": {"agree": 3, "disagree": 0}, "mean_difference": -0.483, "mean_absolute_difference_as_percent_of_the_mean_size": 15.3, "mean_absolute_difference_in_changes_between_members_as_percent_of_their_mean_size": 18.0}, "optB88-vdW against rev-vdW-DF2": {"on_each_member's_sign": {"agree": 3, "disagree": 0}, "on_each_pair's_order": {"agree": 3, "disagree": 0}, "mean_difference": -0.34, "mean_absolute_difference_as_percent_of_the_mean_size": 10.8, "mean_absolute_difference_in_changes_between_members_as_percent_of_their_mean_size": 4.4}, "BEEF-vdW against rev-vdW-DF2": {"on_each_member's_sign": {"agree": 3, "disagree": 0}, "on_each_pair's_order": {"agree": 3, "disagree": 0}, "mean_difference": 0.373, "mean_absolute_difference_as_percent_of_the_mean_size": 11.8, "mean_absolute_difference_in_changes_between_members_as_percent_of_their_mean_size": 18.0}}}, {"quantity": "the change of work function, in eV", "methods_and_checks": ["Plane-wave PAW DFT in VASP 6.6.1, at 0 K with no vibrations. rev-vdW-DF2 relaxed the structures, and r²SCAN+rVV10, optB88-vdW and BEEF-vdW are single points on those. These calculations missed our marks against measured monolayers, as their changes of work function are off by 69 to 87%, mostly too negative, and their energies are unchecked. A second, harder search of 55 random layers found a packing over 0.1 eV lower for 3 of them, by up to 0.3 eV (16%). It moved their changes of work function, which depend strongly on the packing, by about 0.14 eV (12%) on average, and by up to 1.6 eV."], "members": [{"member": "R–COOH → RCOO* + H*", "rev-vdW-DF2": -0.82, "r²SCAN+rVV10": -0.87, "optB88-vdW": -0.81, "BEEF-vdW": -0.77}, {"member": "R–PO(OH)₂ → RPO₃H* + H*", "note": "Protons moved as it relaxed. In each cell the molecules have given 2 to the face, where by the equation they give 1. The values are of the relaxed structure.", "rev-vdW-DF2": -0.04, "r²SCAN+rVV10": -0.05, "optB88-vdW": -0.03, "BEEF-vdW": 0.05}, {"member": "R–SH → RS* + H*", "rev-vdW-DF2": -0.16, "r²SCAN+rVV10": -0.14, "optB88-vdW": -0.16, "BEEF-vdW": -0.1}], "agreement": {"margin": 0.3, "all methods": {"on_each_member's_sign": {"agree": 1, "disagree": 0, "too_close_to_tell": 2}, "on_each_pair's_order": {"agree": 2, "disagree": 0, "too_close_to_tell": 1}}, "r²SCAN+rVV10 against rev-vdW-DF2": {"on_each_member's_sign": {"agree": 1, "disagree": 0, "too_close_to_tell": 2}, "on_each_pair's_order": {"agree": 2, "disagree": 0, "too_close_to_tell": 1}, "mean_difference": -0.0133, "mean_absolute_difference_as_percent_of_the_mean_size": 7.8, "mean_absolute_difference_in_changes_between_members_as_percent_of_their_mean_size": 9.0}, "optB88-vdW against rev-vdW-DF2": {"on_each_member's_sign": {"agree": 1, "disagree": 0, "too_close_to_tell": 2}, "on_each_pair's_order": {"agree": 2, "disagree": 0, "too_close_to_tell": 1}, "mean_difference": 0.00667, "mean_absolute_difference_as_percent_of_the_mean_size": 2.0, "mean_absolute_difference_in_changes_between_members_as_percent_of_their_mean_size": 1.3}, "BEEF-vdW against rev-vdW-DF2": {"on_each_member's_sign": {"agree": 1, "disagree": 0, "too_close_to_tell": 2}, "on_each_pair's_order": {"agree": 2, "disagree": 0, "too_close_to_tell": 1}, "mean_difference": 0.0667, "mean_absolute_difference_as_percent_of_the_mean_size": 19.6, "mean_absolute_difference_in_changes_between_members_as_percent_of_their_mean_size": 5.1}}}]}